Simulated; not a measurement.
{"series": "Adsorption of compounds of In on bare β-Ga₂O₃(010)", "what_changes": "the ligands", "about": "These values are gathered from the members' own records, and the series may have further members that aren't given here. A pair of members is compared in the methods that have both. The methods disagree on it if two put it in opposite orders, each by more than any stated margin, and it's otherwise too close to tell if one is within that margin. Signs are counted likewise. A percentage is null where the mean size is within the margin. Agreement between methods doesn't show that they're right.", "quantities": [{"quantity": "adsorption energy, in eV", "methods_and_checks": ["Plane-wave PAW DFT, with one adsorbate in a periodic slab's cell. A learned potential proposed the poses, r²SCAN+rVV10 relaxed the best, and the other functionals took its lowest structure, which they relaxed again on metals and left as it was elsewhere, so another form may be lower in them. Each value is for the lowest structure found in which the adsorbate stays whole, counted from the clean slab and the free adsorbate, and is negative for binding. A member that reacted in every start, or in effect in its lowest structure, is missing. Reactions weren't searched for and no barrier was calculated, so a member with no remark on a lower product may be only metastable too. Members can also differ in their cell, as each one's coverage shows, and unlike surfaces in their slab's thickness and in how fully they're ended."], "members": [{"member": "InCl3", "note": "0.7 per nm²; In bonded to the surface's O at 2.05 Å, with 1 In–Cl bond much stretched, with 1 Ga–O bond of the slab opened; counted from a metastable form of the clean slab; counted from the monomer, though its vapour can be largely dimers; its class is unchecked against measurements; its own record has a doubt", "r²SCAN+rVV10": -3.86, "rev-vdW-DF2": -3.27, "RPBE-D3": -2.93, "HSE06-D3": -3.88, "ωB97M-V": -3.83}, {"member": "InEt3", "note": "0.7 per nm²; C bonded to the surface's Ga at 1.98 Å, with 1 In–C bond much stretched, with 1 Ga–O bond of the slab opened; counted from a metastable form of the clean slab; the search also met a lower product of a reaction, at -4.00 eV in r²SCAN+rVV10; its class is unchecked against measurements; its own record has a doubt", "rev-vdW-DF2": -2.3, "RPBE-D3": -2.16, "HSE06-D3": -2.57, "ωB97M-V": -2.52}, {"member": "InMe2(dmp)", "note": "0.7 per nm²; C bonded to the surface's Ga at 1.98 Å, with 1 In–C bond much stretched; counted from a metastable form of the clean slab; the search also met a lower product of a reaction, at -3.69 eV in r²SCAN+rVV10; its class is unchecked against measurements; its own record has a doubt", "r²SCAN+rVV10": -3.32, "rev-vdW-DF2": -2.77, "RPBE-D3": -2.54, "HSE06-D3": -3.25, "ωB97M-V": -3.35}, {"member": "In(NMe2)3", "note": "0.7 per nm²; In bonded to the surface's O at 2.08 Å; counted from a metastable form of the clean slab; counted from the monomer, though its vapour can be largely dimers; its class is unchecked against measurements", "r²SCAN+rVV10": -6.06, "rev-vdW-DF2": -5.23, "RPBE-D3": -4.74, "HSE06-D3": -5.87, "ωB97M-V": -6.03}, {"member": "In(acac)3", "note": "0.5 per nm²; O bonded to the surface's Ga at 1.90 Å, with 2 In–O bonds much stretched; counted from a metastable form of the clean slab; its class is unchecked against measurements; its own record has a doubt", "r²SCAN+rVV10": -5.68, "rev-vdW-DF2": -4.64, "RPBE-D3": -3.84, "HSE06-D3": -5.68, "ωB97M-V": -5.98}]}]}